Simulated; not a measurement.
{"material": "P6₃/mcm Ti₅Si₃(10-10) on C2/m As₂Te₃(001)", "family": "metals on semiconductors and insulators", "design": {"substrate": "As2Te3", "film": "Ti5Si3", "fit": 1}, "method": "One abrupt interface between two stoichiometric slabs in vacuum, at 0 K, with the film strained to the substrate. Each crystal was relaxed beforehand in r²SCAN+rVV10 in VASP. The learned potential PET-MAD ranked its faces and endings, and with D3 chose the arrangement, and but for a ferromagnet set the film's thinning and inner displacements and each slab's far face, which DFT holds as they are. r²SCAN+rVV10 in our DFT code (PAW, 480 eV, dipole correction) relaxed up to 6 Å on each side of the interface, and the same atoms of each slab alone, for up to three pairs of endings. The values are those of the pair with the highest work of separation less what its two cuts cost in the potential. Band edges are those of the unstrained bulk crystals in HSE06, plus any spin–orbit shift from r²SCAN in VASP, lined up by the atoms' potentials in each slab's middle, and followed to the interface along any field there.", "check_against_measurements": {"summary": "The barriers were compared with published measurements on 249 pairs, whatever face was measured and with a pair's two barriers related by its measured gap, and were 0.45 eV off for electrons and 0.53 for holes (root mean square), with the largest misses on wide gaps. Their differences between two substrates under one metal beat predicting none, though for electrons only narrowly without the gaps of over 5 eV, but those between two metals on one substrate didn't: they were 0.44 eV off against 0.38, though 70% of those measured at 0.2 eV or more had the right sign. The works were compared with those of 62 pairs, mostly from liquid drops on ceramics or glass and then raised by 28% (the median by which the solid metals' calculated surface energies exceed their liquids' measured surface tensions), and were 0.76 J/m² too high on average, most of all on nitrides, SiC and diamond, and their differences were worse than predicting none (1.04 against 0.54 J/m²). The dipole is unchecked. Where two metals' barriers were calculated to differ by 0.65 eV or more, the measured difference was typically a third of that, so a ranking of metals is the calculation's, and may not hold in real contacts. The 25 electron barriers that were calculated at 0.6 eV or less, with 1.5 eV or more for holes, were 0.5 eV too low on average. About a fifth of the library was added after this comparison: most of its magnets, ordered alloys and semimetals, every crystal of over 24 atoms, and those with Pr, Nd or a noble gas. Eleven electron barriers with those metals, seven of them Cr's, were then 0.77 eV off, or 0.43 without Cr on BN, which was 2.2 eV too low. Three more were stopped unfinished.", "properties": {"electron barrier": {"bar": "missed, with an error in a change of substrate of 0.63 eV, against a bar of 0.40 and 1.31 for predicting no change", "least_change_taken_as_resolved": "0.65 eV"}, "hole barrier": {"bar": "missed, with an error in a change of substrate of 0.80 eV, against a bar of 0.40 and 1.71 for predicting no change", "least_change_taken_as_resolved": "0.8 eV"}}, "failed": {"a barrier's change between two metals on one substrate": "an error of 0.44 eV, against a bar of 0.40 and 0.38 for predicting no change", "work of separation": "an error in a change of 1.04 J/m², against a bar of 0.45 and 0.54 for predicting no change"}}, "warnings": ["Spin–orbit coupling may close or invert As₂Te₃'s gap, which these edges don't allow for, so they may be out by a few tenths of an eV.", "Nothing tests whether the two crystals would react, or whether this interface could be grown. Other faces, endings or oxygen contents can give very different values."], "caution": "Some of these results are doubtful; see the notes after them.", "substrate": {"formula": "As2Te3", "space_group": "C2/m", "lattice_lengths_A": [14.653, 4.022, 10.022], "face": "(001)", "cells_in_the_ending": 1, "outer_planes_before_relaxing": "As, Te at 1.0 Å, Te at 1.5 Å, As at 3.0 Å", "hse06_gap_eV": 0.67, "spin_orbit_coupling_included": true, "bare_ionisation_energy_eV": 4.89, "bare_electron_affinity_eV": 4.22}, "film": {"formula": "Ti5Si3", "space_group": "P6_3/mcm", "lattice_lengths_A": [7.44, 7.44, 5.104], "face": "(10-10)", "cells_in_the_ending": 1, "outer_planes_before_relaxing": "Ti₂, Ti₂ at 0.5 Å, Si₂ at 0.9 Å, Si₂ at 2.3 Å", "bare_work_function_eV": 3.83}, "fit": "4 cells of Ti₅Si₃(10-10) on 5 of As₂Te₃(001), with [1-21-6] along [1-50], in 147.3 Å² and 278 atoms; the film is strained by −1.5% and −1.5% in the plane and +1.1% along its normal", "values": {"electron_barrier_eV": 0.04, "hole_barrier_eV": 0.62, "work_of_separation_J_per_m2": 3.1, "shortest_distance_across_A": 2.35, "interface_dipole_eV": -0.43}, "standard_errors": {"electron_barrier_eV": 0.2, "hole_barrier_eV": 0.2}, "definitions": {"electron_barrier_eV": "The substrate's conduction edge less the Fermi level.", "hole_barrier_eV": "The Fermi level less the substrate's valence edge.", "work_of_separation_J_per_m2": "The energy to part the interface into two relaxed slabs, with the film still strained.", "shortest_distance_across_A": "The shortest distance between an atom of the substrate and one of the film.", "interface_dipole_eV": "How far joining raises the film's levels against the substrate's, from where a common vacuum level puts them.", "standard_errors": "Rough allowances for tied endings, a field in a slab or charge in r²SCAN's bands. They aren't statistical, and leave out the method's own error."}, "search": ["the learned potential PET-MAD, with D3's dispersion, relaxed 30 placings of 3 pairs of endings, and has a work of separation of 2.98 J/m² for this one", "As₂Te₃ ends, before relaxing and in one cell of its face, in As, Te at 1.0 Å, Te at 1.5 Å, As at 3.0 Å", "Ti₅Si₃ ends, before relaxing and in one cell of its face, in Ti₂, Ti₂ at 0.5 Å, Si₂ at 0.9 Å, Si₂ at 2.3 Å"], "other_endings": ["in the same DFT with Ti₅Si₃ ending in Ti₂Si₂, Ti₂ at 1.6 Å, Ti₂ at 2.1 Å, Si₂ at 2.5 Å, which ranks 1.06 J/m² behind: electron barrier 0.02 eV, hole barrier 0.65 eV, dipole −0.28 eV and work of separation 2.04 J/m²", "in the same DFT with Ti₅Si₃ ending in Si₂, Ti₂ at 0.4 Å, Ti₂ at 0.9 Å, Ti₂Si₂ at 2.5 Å, which ranks 1.45 J/m² behind: electron barrier 0.09 eV, hole barrier 0.57 eV, dipole +0.33 eV and work of separation 1.58 J/m²"], "bonding": "shortest distance across 2.35 Å (Si–As, the film's atom first); contacts within 1.17 times their covalent radii and 0.7 Å of both atoms' shortest: Si–As 0.7 per nm² at 2.35 Å, Ti–As 11.5 per nm² at 2.46–2.97 Å, Ti–Te 15.6 per nm² at 2.63–3.17 Å", "structure": {"cell_A": [[-10.054, -7.327, 0.0], [10.054, -7.327, 0.0], [0.0, 0.0, 56.0]], "symbols": "As Te Te As Te Te As Te Te As As Te Te As Te Te As Te Te As As Te Te As Te Te As Te Te As As Te Te As Te Te As Te Te As As Te Te As Te Te As Te Te As As Te Te As Te Te As Te Te As As Te Te As Te Te As Te Te As As Te Te As Te Te As Te Te As As Te Te As Te Te As Te Te As As Te Te As Te Te As Te Te As As Te Te As Te Te As Te Te As As Te Te As Te Te As Te Te As As Te Te As Te Te As Te Te As As Te Te As Te Te As Te Te As As Te Te As Te Te As Te Te As Ti Ti Si Si Ti Ti Ti Ti Si Si Si Si Ti Ti Ti Ti Ti Ti Si Si Ti Ti Ti Ti Si Si Si Si Ti Ti Ti Ti Ti Ti Si Si Ti Ti Ti Ti Si Si Si Si Ti Ti Ti Ti Ti Ti Si Si Ti Ti Ti Ti Si Si Si Si Ti Ti Ti Ti Ti Ti Si Si Ti Ti Ti Ti Si Si Si Si Ti Ti Ti Ti Ti Ti Si Si Ti Ti Ti Ti Si Si Si Si Ti Ti Ti Ti Ti Ti Si Si Ti Ti Ti Ti Si Si Si Si Ti Ti Ti Ti Ti Ti Si Si Ti Ti Ti Ti Si Si Si Si Ti Ti Ti Ti", "substrate_atoms": 150, "positions_from_the_learned_potential_A": [[6.05, -7.68, 7.28], [-6.03, -5.22, 8.13], [4.04, -8.75, 8.72], [-4.03, -6.03, 10.1], [-4.02, -3.52, 11.19], [-6.03, -7.03, 11.85], [-6.03, -4.5, 12.95], [4.02, -9.21, 14.41], [-4.02, -5.41, 14.88], [-4.02, -2.97, 15.9], [-6.03, -6.78, 17.16], [4.02, -11.68, 18.18], [4.02, -7.87, 18.66], [-4.02, -5.25, 20.12], [6.03, -10.05, 21.2], [-6.03, -6.23, 21.85], [4.02, -11.02, 22.94], [4.02, -8.4, 24.4], [-4.02, -4.6, 24.87], [6.03, -9.49, 25.89], [-6.03, -5.97, 27.15], [4.02, -10.87, 28.17], [-4.02, -7.06, 28.65], [-4.02, -4.44, 30.11], [6.02, -9.11, 31.01], [-6.0, -5.41, 31.95], [4.12, -10.35, 33.03], [1.93, -6.65, 35.56], [-3.9, -2.99, 35.32], [4.37, -7.95, 35.58], [0.01, -0.35, 7.28], [-2.01, -5.22, 8.13], [8.06, -8.75, 8.72], [-0.0, -6.03, 10.1], [0.0, -3.52, 11.19], [-2.01, -7.03, 11.85], [-2.01, -4.5, 12.95], [-2.01, -1.88, 14.41], [0.0, -5.41, 14.88], [0.0, -2.97, 15.9], [-2.01, -6.78, 17.16], [-2.01, -4.35, 18.18], [8.04, -7.87, 18.66], [0.0, -5.25, 20.12], [0.0, -2.72, 21.2], [-2.01, -6.23, 21.85], [-2.01, -3.69, 22.94], [8.04, -8.4, 24.4], [0.0, -4.6, 24.87], [0.0, -2.16, 25.89], [-2.01, -5.97, 27.15], [-2.01, -3.54, 28.17], [0.0, -7.06, 28.65], [0.0, -4.44, 30.11], [0.11, -1.85, 31.03], [-2.09, -4.92, 32.02], [-1.96, -2.32, 32.62], [6.66, -6.45, 35.53], [-0.02, -3.94, 35.13], [9.14, -7.92, 35.68], [-6.02, -7.68, 7.28], [2.01, -5.22, 8.13], [-8.03, -8.75, 8.72], [4.02, -6.03, 10.1], [4.02, -3.52, 11.19], [2.01, -7.03, 11.85], [2.01, -4.5, 12.95], [2.01, -1.88, 14.41], [4.02, -5.41, 14.88], [4.02, -2.97, 15.9], [2.01, -6.78, 17.16], [2.01, -4.35, 18.18], [-8.04, -7.87, 18.66], [4.02, -5.25, 20.12], [-6.03, -10.05, 21.2], [2.01, -6.23, 21.85], [2.01, -3.69, 22.94], [-8.04, -8.4, 24.4], [4.02, -4.6, 24.87], [-6.03, -9.49, 25.89], [2.01, -5.97, 27.15], [2.01, -3.54, 28.17], [4.02, -7.06, 28.65], [4.02, -4.44, 30.11], [-5.97, -9.26, 31.34], [2.01, -5.3, 31.97], [1.93, -3.03, 33.37], [-8.3, -6.72, 35.4], [3.82, -4.0, 35.15], [-5.94, -7.89, 35.56], [2.03, -7.68, 7.28], [0.0, -12.55, 8.13], [0.01, -8.75, 8.72], [-8.05, -6.03, 10.1], [2.01, -10.85, 11.19], [-0.0, -14.36, 11.85], [-0.0, -11.83, 12.95], [-0.0, -9.21, 14.41], [2.01, -12.73, 14.88], [2.01, -10.3, 15.9], [-0.0, -14.11, 17.16], [0.0, -11.68, 18.18], [0.0, -7.87, 18.66], [2.01, -12.58, 20.12], [2.01, -10.05, 21.2], [0.0, -13.55, 21.85], [-0.0, -11.02, 22.94], [-0.0, -8.4, 24.4], [2.01, -11.92, 24.87], [2.01, -9.49, 25.89], [-0.0, -13.3, 27.15], [0.0, -10.87, 28.17], [-8.04, -7.06, 28.65], [2.01, -11.77, 30.11], [2.08, -9.25, 31.28], [-0.01, -12.83, 31.74], [-0.05, -10.06, 32.81], [-0.8, -7.54, 33.47], [2.39, -10.34, 35.19], [-0.47, -8.06, 35.91], [-2.0, -7.68, 7.28], [6.04, -5.22, 8.13], [-4.01, -8.75, 8.72], [8.04, -6.03, 10.1], [-2.01, -10.85, 11.19], [6.03, -7.03, 11.85], [6.03, -4.5, 12.95], [-4.02, -9.21, 14.41], [-2.01, -12.73, 14.88], [-2.01, -10.3, 15.9], [6.03, -6.78, 17.16], [-4.02, -11.68, 18.18], [-4.02, -7.87, 18.66], [-2.01, -12.58, 20.12], [-2.01, -10.05, 21.2], [6.03, -6.23, 21.85], [-4.02, -11.02, 22.94], [-4.02, -8.4, 24.4], [-2.01, -11.92, 24.87], [-2.01, -9.49, 25.89], [6.03, -5.97, 27.15], [-4.02, -10.87, 28.17], [8.04, -7.06, 28.65], [-2.01, -11.77, 30.11], [-2.06, -9.3, 31.15], [6.03, -5.37, 31.91], [-4.05, -10.21, 32.86], [-3.38, -6.19, 35.46], [-0.83, -11.63, 35.48], [-3.38, -9.28, 36.28], [4.22, -5.35, 48.58], [1.71, -9.09, 48.58], [4.23, -7.98, 48.72], [1.7, -6.46, 48.72], [4.22, -9.94, 47.1], [1.71, -4.5, 47.11], [0.45, -7.22, 46.55], [2.97, -7.22, 46.55], [1.71, -9.46, 46.13], [4.22, -4.97, 46.13], [4.23, -8.66, 44.76], [1.71, -5.79, 44.76], [0.45, -10.88, 44.35], [2.97, -10.88, 44.35], [1.71, -8.15, 43.84], [4.22, -6.29, 43.85], [4.22, -9.01, 42.23], [1.71, -5.43, 42.22], [4.2, -4.33, 42.22], [1.72, -10.11, 42.22], [4.24, -6.3, 40.64], [1.72, -8.13, 40.64], [0.46, -3.57, 40.04], [2.98, -3.53, 40.05], [1.77, -5.76, 39.68], [4.25, -8.66, 39.7], [4.26, -4.98, 38.31], [1.7, -9.45, 38.3], [0.49, -7.18, 37.98], [3.03, -7.24, 37.95], [1.77, -4.49, 37.3], [4.22, -9.92, 37.37], [-0.81, -5.35, 48.58], [-3.32, -9.09, 48.58], [-0.8, -7.98, 48.72], [-3.32, -6.46, 48.72], [-0.8, -9.94, 47.1], [-3.32, -4.5, 47.11], [-4.57, -7.22, 46.55], [-2.06, -7.22, 46.55], [-3.32, -9.46, 46.13], [-0.8, -4.97, 46.13], [-0.8, -8.66, 44.76], [-3.32, -5.79, 44.76], [-4.57, -10.88, 44.35], [-2.06, -10.88, 44.35], [-3.31, -8.15, 43.84], [-0.81, -6.29, 43.85], [-0.8, -9.0, 42.23], [-3.32, -5.43, 42.21], [-0.79, -4.33, 42.21], [-3.32, -10.1, 42.24], [-0.79, -6.28, 40.62], [-3.32, -8.07, 40.73], [-4.58, -3.57, 40.07], [-2.06, -3.56, 40.07], [-3.31, -5.8, 39.67], [-0.83, -8.62, 39.71], [-0.81, -4.97, 38.26], [-3.3, -9.39, 38.59], [-4.57, -7.22, 37.82], [-2.07, -7.21, 37.8], [-3.36, -4.49, 37.49], [-0.88, -9.91, 37.49], [-0.81, -12.68, 48.58], [6.74, -9.09, 48.58], [-0.8, -0.65, 48.72], [6.73, -6.46, 48.72], [-0.8, -2.61, 47.1], [-3.32, -11.83, 47.11], [5.48, -7.22, 46.55], [7.99, -7.22, 46.55], [6.74, -9.46, 46.13], [-0.8, -12.3, 46.13], [-0.8, -1.33, 44.76], [6.74, -5.79, 44.76], [-4.57, -3.56, 44.35], [-2.06, -3.56, 44.35], [6.74, -8.15, 43.84], [-0.81, -13.62, 43.85], [-0.8, -1.68, 42.22], [6.74, -5.42, 42.23], [-0.78, -11.66, 42.23], [-3.32, -2.79, 42.22], [-0.79, -13.66, 40.69], [6.75, -8.12, 40.67], [-4.58, -10.9, 40.12], [-2.04, -10.9, 40.13], [6.76, -5.78, 39.7], [-0.8, -1.33, 39.67], [-0.81, -12.36, 38.41], [6.72, -9.41, 38.37], [5.49, -7.2, 37.93], [7.99, -7.22, 37.91], [-3.25, -11.74, 37.42], [-0.88, -2.57, 37.33], [-5.83, -5.35, 48.58], [1.71, -1.76, 48.58], [-5.83, -7.98, 48.72], [-8.35, -6.46, 48.72], [-5.83, -9.94, 47.1], [1.71, -11.83, 47.11], [-9.6, -7.22, 46.55], [-7.09, -7.22, 46.55], [1.71, -2.14, 46.13], [-5.83, -4.97, 46.13], [-5.83, -8.66, 44.76], [1.71, -13.11, 44.76], [0.45, -3.56, 44.35], [2.97, -3.56, 44.35], [-8.34, -8.15, 43.84], [-5.83, -6.29, 43.85], [-5.84, -8.99, 42.22], [1.72, -12.78, 42.2], [-5.84, -4.34, 42.21], [1.71, -2.78, 42.2], [-5.84, -6.28, 40.59], [-8.33, -8.15, 40.59], [0.46, -10.88, 40.07], [2.96, -10.89, 40.06], [1.7, -13.13, 39.63], [-5.79, -8.63, 39.67], [-5.88, -4.99, 38.24], [1.7, -2.14, 38.22], [-9.64, -7.24, 37.85], [-7.07, -7.26, 37.83], [1.6, -11.86, 37.31], [-5.77, -9.89, 37.41]], "relaxed_positions_A": [[6.05, -7.68, 7.28], [-6.03, -5.22, 8.13], [4.04, -8.75, 8.72], [-4.03, -6.03, 10.1], [-4.02, -3.52, 11.19], [-6.03, -7.03, 11.85], [-6.03, -4.5, 12.95], [4.02, -9.21, 14.41], [-4.02, -5.41, 14.88], [-4.02, -2.97, 15.9], [-6.03, -6.78, 17.16], [4.02, -11.68, 18.18], [4.02, -7.87, 18.66], [-4.02, -5.25, 20.12], [6.03, -10.05, 21.2], [-6.03, -6.23, 21.85], [4.02, -11.02, 22.94], [4.02, -8.4, 24.4], [-4.02, -4.6, 24.87], [6.03, -9.49, 25.89], [-6.03, -5.97, 27.15], [4.02, -10.87, 28.17], [-4.02, -7.06, 28.65], [-4.02, -4.44, 30.11], [5.97, -9.1, 30.88], [-6.01, -5.43, 31.96], [4.12, -10.39, 33.1], [1.89, -6.65, 35.58], [-3.94, -3.02, 35.32], [4.36, -7.98, 35.6], [0.01, -0.35, 7.28], [-2.01, -5.22, 8.13], [8.06, -8.75, 8.72], [-0.0, -6.03, 10.1], [0.0, -3.52, 11.19], [-2.01, -7.03, 11.85], [-2.01, -4.5, 12.95], [-2.01, -1.88, 14.41], [0.0, -5.41, 14.88], [0.0, -2.97, 15.9], [-2.01, -6.78, 17.16], [-2.01, -4.35, 18.18], [8.04, -7.87, 18.66], [0.0, -5.25, 20.12], [0.0, -2.72, 21.2], [-2.01, -6.23, 21.85], [-2.01, -3.69, 22.94], [8.04, -8.4, 24.4], [0.0, -4.6, 24.87], [0.0, -2.16, 25.89], [-2.01, -5.97, 27.15], [-2.01, -3.54, 28.17], [0.0, -7.06, 28.65], [0.0, -4.44, 30.11], [0.12, -1.8, 30.89], [-2.06, -4.78, 32.09], [-1.98, -2.17, 32.47], [6.67, -6.38, 35.54], [-0.01, -3.93, 35.19], [9.22, -8.05, 35.74], [-6.02, -7.68, 7.28], [2.01, -5.22, 8.13], [-8.03, -8.75, 8.72], [4.02, -6.03, 10.1], [4.02, -3.52, 11.19], [2.01, -7.03, 11.85], [2.01, -4.5, 12.95], [2.01, -1.88, 14.41], [4.02, -5.41, 14.88], [4.02, -2.97, 15.9], [2.01, -6.78, 17.16], [2.01, -4.35, 18.18], [-8.04, -7.87, 18.66], [4.02, -5.25, 20.12], [-6.03, -10.05, 21.2], [2.01, -6.23, 21.85], [2.01, -3.69, 22.94], [-8.04, -8.4, 24.4], [4.02, -4.6, 24.87], [-6.03, -9.49, 25.89], [2.01, -5.97, 27.15], [2.01, -3.54, 28.17], [4.02, -7.06, 28.65], [4.02, -4.44, 30.11], [-5.99, -9.27, 31.32], [1.98, -5.28, 31.99], [1.93, -3.0, 33.39], [-8.34, -6.69, 35.44], [3.77, -3.98, 35.14], [-5.97, -8.0, 35.62], [2.03, -7.68, 7.28], [0.0, -12.55, 8.13], [0.01, -8.75, 8.72], [-8.05, -6.03, 10.1], [2.01, -10.85, 11.19], [-0.0, -14.36, 11.85], [0.0, -11.83, 12.95], [0.0, -9.21, 14.41], [2.01, -12.73, 14.88], [2.01, -10.3, 15.9], [0.0, -14.11, 17.16], [0.0, -11.68, 18.18], [0.0, -7.87, 18.66], [2.01, -12.58, 20.12], [2.01, -10.05, 21.2], [0.0, -13.55, 21.85], [0.0, -11.02, 22.94], [0.0, -8.4, 24.4], [2.01, -11.92, 24.87], [2.01, -9.49, 25.89], [0.0, -13.3, 27.15], [0.0, -10.87, 28.17], [-8.04, -7.06, 28.65], [2.01, -11.77, 30.11], [2.09, -9.25, 31.27], [-0.0, -12.78, 31.75], [-0.04, -10.0, 32.75], [-0.8, -7.48, 33.45], [2.4, -10.38, 35.16], [-0.58, -8.1, 35.91], [-2.0, -7.68, 7.28], [6.04, -5.22, 8.13], [-4.01, -8.75, 8.72], [8.04, -6.03, 10.1], [-2.01, -10.85, 11.19], [6.03, -7.03, 11.85], [6.03, -4.5, 12.95], [-4.02, -9.21, 14.41], [-2.01, -12.73, 14.88], [-2.01, -10.3, 15.9], [6.03, -6.78, 17.16], [-4.02, -11.68, 18.18], [-4.02, -7.87, 18.66], [-2.01, -12.58, 20.12], [-2.01, -10.05, 21.2], [6.03, -6.23, 21.85], [-4.02, -11.02, 22.94], [-4.02, -8.4, 24.4], [-2.01, -11.92, 24.87], [-2.01, -9.49, 25.89], [6.03, -5.97, 27.15], [-4.02, -10.87, 28.17], [8.04, -7.06, 28.65], [-2.01, -11.77, 30.11], [-2.04, -9.26, 31.07], [6.05, -5.28, 31.93], [-4.0, -10.12, 32.83], [-3.37, -6.2, 35.5], [-0.8, -11.6, 35.5], [-3.42, -9.37, 36.25], [4.23, -5.37, 48.66], [1.72, -9.11, 48.66], [4.24, -8.0, 48.8], [1.71, -6.48, 48.8], [4.23, -9.96, 47.19], [1.72, -4.52, 47.19], [0.46, -7.24, 46.63], [2.98, -7.24, 46.63], [1.72, -9.48, 46.21], [4.23, -4.99, 46.22], [4.23, -8.67, 44.84], [1.72, -5.8, 44.84], [0.46, -10.9, 44.43], [2.98, -10.9, 44.43], [1.72, -8.16, 43.92], [4.23, -6.31, 43.93], [4.23, -9.02, 42.28], [1.72, -5.47, 42.27], [4.22, -4.35, 42.29], [1.72, -10.13, 42.28], [4.25, -6.33, 40.71], [1.73, -8.16, 40.68], [0.47, -3.59, 40.1], [2.98, -3.56, 40.11], [1.75, -5.81, 39.71], [4.27, -8.68, 39.73], [4.25, -5.03, 38.37], [1.72, -9.47, 38.33], [0.5, -7.24, 37.95], [3.04, -7.28, 37.95], [1.76, -4.52, 37.37], [4.22, -9.97, 37.41], [-0.8, -5.37, 48.66], [-3.31, -9.11, 48.66], [-0.79, -8.0, 48.8], [-3.31, -6.48, 48.8], [-0.8, -9.96, 47.19], [-3.31, -4.52, 47.19], [-4.57, -7.24, 46.63], [-2.05, -7.24, 46.63], [-3.31, -9.48, 46.21], [-0.8, -4.99, 46.22], [-0.79, -8.67, 44.84], [-3.31, -5.8, 44.84], [-4.57, -10.9, 44.43], [-2.05, -10.9, 44.43], [-3.31, -8.16, 43.92], [-0.8, -6.31, 43.93], [-0.79, -9.01, 42.29], [-3.31, -5.46, 42.28], [-0.79, -4.35, 42.28], [-3.31, -10.13, 42.3], [-0.78, -6.31, 40.69], [-3.31, -8.11, 40.78], [-4.57, -3.6, 40.11], [-2.05, -3.58, 40.13], [-3.29, -5.84, 39.72], [-0.84, -8.64, 39.75], [-0.8, -5.04, 38.35], [-3.34, -9.39, 38.6], [-4.58, -7.22, 37.8], [-2.07, -7.23, 37.8], [-3.36, -4.5, 37.55], [-0.88, -9.96, 37.56], [-0.8, -12.69, 48.66], [6.75, -9.11, 48.66], [-0.79, -0.67, 48.8], [6.74, -6.48, 48.8], [-0.8, -2.63, 47.19], [-3.31, -11.84, 47.19], [5.49, -7.24, 46.63], [8.0, -7.24, 46.63], [6.74, -9.48, 46.21], [-0.8, -12.32, 46.22], [-0.79, -1.35, 44.84], [6.75, -5.8, 44.84], [-4.57, -3.58, 44.43], [-2.05, -3.57, 44.43], [6.75, -8.16, 43.92], [-0.8, -13.64, 43.93], [-0.79, -1.7, 42.28], [6.74, -5.46, 42.29], [-0.78, -11.67, 42.29], [-3.32, -2.81, 42.28], [-0.79, -13.68, 40.75], [6.75, -8.14, 40.73], [-4.58, -10.92, 40.16], [-2.05, -10.91, 40.15], [6.77, -5.82, 39.74], [-0.81, -1.34, 39.74], [-0.81, -12.41, 38.44], [6.72, -9.42, 38.41], [5.5, -7.2, 37.91], [7.99, -7.26, 37.92], [-3.26, -11.77, 37.49], [-0.8, -2.61, 37.46], [-5.83, -5.37, 48.66], [1.72, -1.78, 48.66], [-5.82, -8.0, 48.8], [-8.34, -6.48, 48.8], [-5.82, -9.96, 47.19], [1.72, -11.84, 47.19], [-9.59, -7.24, 46.63], [-7.08, -7.24, 46.63], [1.72, -2.16, 46.21], [-5.82, -4.99, 46.22], [-5.82, -8.67, 44.84], [1.72, -13.13, 44.84], [0.46, -3.58, 44.43], [2.98, -3.57, 44.43], [-8.33, -8.16, 43.92], [-5.82, -6.31, 43.93], [-5.83, -9.0, 42.27], [1.72, -12.81, 42.26], [-5.83, -4.35, 42.28], [1.72, -2.8, 42.28], [-5.83, -6.31, 40.66], [-8.33, -8.17, 40.65], [0.46, -10.91, 40.11], [2.97, -10.91, 40.1], [1.71, -13.16, 39.68], [-5.77, -8.65, 39.71], [-5.89, -5.03, 38.31], [1.7, -2.15, 38.29], [-9.63, -7.3, 37.89], [-7.08, -7.28, 37.85], [1.61, -11.89, 37.36], [-5.8, -9.94, 37.47]], "largest_force_eV_per_A": 0.106}, "notes_on_the_results": {"known_limit": "The crystals have begun to react or mix, which the values include, where atoms have lost at least half of their shortest bonds to their own crystal and are bonded to the other: 1 Te of As₂Te₃ (from As to Ti) and 1 As of As₂Te₃ (from Te to Si). Against measurements of liquid metals on crystals with a gap, this method's works of separation did worse than predicting no change. They are those of ideal, clean faces, and can be many times the measured ones, above all on diamond, SiC and nitrides. Where a line on other endings gives only their values, their warnings weren't printed. Such an ending may have a field, charge in its bands, next to no gap or rearranged atoms, as about half of those in a test of junctions did. Our DFT code often warns that a k-mesh, which is shifted off Γ, lacks the crystal's symmetry. For 107 bulk crystals with that warning, the HSE06 gaps were within 0.1 eV of VASP's. Its effect on the slabs is untested.", "warnings": ["The Fermi level has reached r²SCAN's own conduction band, whose carriers hold it back, so the barriers are less sure. The edges are read just behind the relaxed atoms.", "The interface has rearranged, moving an atom of As in As₂Te₃ by 2.7 Å. The work includes that, and another search could end elsewhere."]}, "run_times": ["structure search with the learned potential PET-MAD and D3 (278 atoms): 869 s on 16 vCPUs (AMD EPYC).", "r²SCAN+rVV10 potentials and edges of a bulk crystal in our DFT code (10 atoms): 6 s on 16 vCPUs (AMD EPYC).", "HSE06 band edges of a bulk crystal in our DFT code (10 atoms): 19 s on 16 vCPUs (AMD EPYC).", "r²SCAN+rVV10 relaxation of a slab in our DFT code, 3 runs (278 atoms): 921 to 2,223 s each on 60 vCPUs (AMD EPYC).", "r²SCAN+rVV10 single point of a slab in our DFT code, 3 runs (278 atoms): 285 to 571 s each on 60 vCPUs (AMD EPYC).", "r²SCAN+rVV10 relaxation of a slab in our DFT code, 4 runs (128 to 150 atoms): 162 to 353 s each on 16 vCPUs (AMD EPYC).", "r²SCAN+rVV10 single point of a slab in our DFT code, 4 runs (128 to 150 atoms): 55 to 218 s each on 16 vCPUs (AMD EPYC, Intel Xeon).", "r²SCAN+rVV10 relaxation of a slab in our DFT code, with no result as it stopped with an error, 6 runs: 421 to 638 s each on 16 vCPUs (AMD EPYC, Intel Xeon).", "r²SCAN+rVV10 single point of a slab in our DFT code, with no result as it stopped with an error, 6 runs: 449 to 763 s each on 16 vCPUs (AMD EPYC, Intel Xeon)."]}